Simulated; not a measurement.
{"material": "R-3m Al₄C₃(0001) on R-3 NaBiO₃(0001)", "family": "junctions of semiconductors and insulators", "design": {"substrate": "NaBiO3", "film": "Al4C3", "fit": 1}, "method": "One abrupt interface between two stoichiometric slabs in vacuum, at 0 K, with the film strained to the substrate. Indices are on the axes of each space group's standard setting. Each crystal was relaxed beforehand in r²SCAN+rVV10 in VASP. The learned potential PET-MAD ranked its faces and endings, and with D3 chose the arrangement, and but for magnetic metals and some other magnets set the film's thinning and inner displacements and each slab's far face, which DFT holds as they are. r²SCAN+rVV10 in our DFT code (PAW, 480 eV, dipole correction) relaxed up to 6 Å on each side of the interface, and the same atoms of each slab alone, for up to three pairs of endings. The values are those of the pair with the highest work of separation less the cost of its two cuts, which is the potential's less what the bare slabs gain in DFT. Band edges are those of the unstrained bulk crystals in HSE06, plus any spin–orbit shift from r²SCAN in VASP, lined up by the atoms' potentials in each slab's middle, and followed to the interface along any field there.", "check_against_measurements": {"summary": "The valence offsets were compared with published measurements on 103 pairs, whatever face was measured, and the conduction offsets on 40, many of them derived from measured gaps. They were 0.91 and 0.93 eV off (root mean square). Half of the valence offsets were within 0.38 eV, but 19 missed by over 1 eV, and the worst by 3.9 eV. Sorted afterwards, those with a face that is said to be made neutral by a partly filled plane, or with a warning of a field, did no better than predicting no change, and those with a gap of over 6 eV were about 1.2 eV off. The work and the dipole are unchecked. About a fifth of the library was added after this comparison: most of its magnets, ordered alloys and semimetals, every crystal of over 24 atoms, and those with Pr, Nd or a noble gas.", "properties": {"valence offset": {"bar": "missed, with a mean error in a change of 0.92 eV, against a bar of 0.35 and 1.76 for predicting no change", "least_change_taken_as_resolved": "0.95 eV"}, "conduction offset": {"bar": "missed, with a mean error in a change of 0.70 eV, against a bar of 0.35 and 1.42 for predicting no change", "least_change_taken_as_resolved": "0.95 eV"}}}, "known_limit": "Our DFT code often warns that a k-mesh, which is shifted off Γ, lacks the crystal's symmetry. For 107 bulk crystals with that warning, the HSE06 gaps were within 0.1 eV of VASP's. Its effect on the slabs is untested.", "warnings": ["Nothing tests how far the two crystals would react in time, or whether this interface could be grown. Other faces, endings or oxygen contents can give very different values."], "caution": "Some of these results are doubtful; see the notes after them.", "substrate": {"formula": "NaBiO3", "space_group": "R-3", "lattice_lengths_A": [5.579, 5.579, 15.631], "face": "(0001)", "cells_in_the_ending": 1, "outer_planes_before_relaxing": "Na, O₃ at 1.0 Å, Bi at 2.0 Å, Bi at 2.4 Å", "on_the_relaxed_bare_face": "each element's outermost atom lies at a depth of 0.0 Å for Na, 0.7 Å for O and 1.8 Å for Bi", "hse06_gap_eV": 2.64, "r2scan_rvv10_gap_without_spin_orbit_coupling_eV": 1.68, "spin_orbit_coupling_included": true, "bare_ionisation_energy_eV": 6.86, "bare_electron_affinity_eV": 4.23}, "film": {"formula": "Al4C3", "space_group": "R-3m", "lattice_lengths_A": [3.33, 3.33, 24.898], "face": "(0001)", "cells_in_the_ending": 1, "outer_planes_before_relaxing": "Al, C at 0.3 Å, Al at 2.2 Å", "on_the_relaxed_bare_face": "each element's outermost atom lies at a depth of 0.0 Å for Al and 0.3 Å for C", "note": "The lattice lengths are the unstrained crystal's, and the bare levels the strained film's.", "hse06_gap_eV": 2.14, "r2scan_rvv10_gap_without_spin_orbit_coupling_eV": 1.67, "spin_orbit_coupling_included": false, "bare_ionisation_energy_eV": 4.06, "bare_electron_affinity_eV": 1.91}, "fit": "3 cells of Al₄C₃(0001) on 1 of NaBiO₃(0001), with [10-10] along [1-210], in 27.0 Å² and 103 atoms; the film is strained by −3.3% and −3.3% in the plane and +0.7% along its normal", "values": {"valence_offset_eV": 2.57, "conduction_offset_eV": 2.08, "work_of_separation_J_per_m2": 2.85, "shortest_distance_across_A": 1.79, "interface_dipole_eV": -0.24, "alignment": "staggered (type II), with the lower conduction edge in NaBiO₃ and the higher valence edge in Al₄C₃"}, "standard_errors": {"valence_offset_eV": 0.2, "conduction_offset_eV": 0.2, "interface_dipole_eV": 0.2}, "definitions": {"valence_offset_eV": "The film's valence edge less the substrate's.", "conduction_offset_eV": "The film's conduction edge less the substrate's.", "work_of_separation_J_per_m2": "The energy to part the interface into two relaxed slabs, with the film still strained.", "shortest_distance_across_A": "The shortest distance between an atom of the substrate and one of the film.", "interface_dipole_eV": "How far joining raises the film's levels against the substrate's, from where a common vacuum level puts them.", "standard_errors": "Rough allowances for tied endings, a field in a slab, charge in r²SCAN's bands or a semimetal's gap on the k-mesh. They aren't statistical, and leave out the method's own error."}, "search": ["the learned potential PET-MAD, with D3's dispersion, relaxed 32 placings, and has a work of separation of 2.78 J/m² for this one", "NaBiO₃ ends, before relaxing and in one cell of its face, in Na, O₃ at 1.0 Å, Bi at 2.0 Å, Bi at 2.4 Å", "Al₄C₃ ends, before relaxing and in one cell of its face, in Al, C at 0.3 Å, Al at 2.2 Å"], "other_endings": [], "bonding": "shortest distance across 1.79 Å (Al–O, the film's atom first); contacts within 1.17 times their covalent radii and 0.7 Å of both atoms' shortest: Al–O 11.1 per nm² at 1.79 Å", "structure": {"cell_A": [[5.579, 0.0, 0.0], [-2.79, 4.832, 0.0], [0.0, 0.0, 57.6]], "symbols": "Na O O O Bi Bi O O O Na Na O O O Bi Bi O O O Na Na O O O Bi Bi O O O Na Na O O O Bi Bi O O O Na Al C Al C Al C Al Al C Al C Al C Al Al C Al C Al C Al Al C Al C Al C Al Al C Al C Al C Al Al C Al C Al C Al Al C Al C Al C Al Al C Al C Al C Al Al C Al C Al C Al", "substrate_atoms": 40, "positions_from_the_learned_potential_A": [[2.79, 4.83, 6.6], [3.81, 2.98, 7.33], [1.09, 1.81, 7.33], [3.47, 0.04, 7.33], [0.0, 3.22, 8.42], [2.79, 1.61, 8.59], [-1.0, 1.85, 9.7], [1.69, 3.04, 9.7], [-0.68, 4.78, 9.7], [2.79, 4.83, 10.72], [-0.0, 3.22, 11.59], [0.97, 1.36, 12.58], [3.92, 0.16, 12.58], [3.48, 3.31, 12.58], [2.79, 1.61, 13.59], [-0.0, 0.0, 13.94], [1.82, 0.25, 14.95], [4.45, 1.45, 14.95], [2.1, 3.13, 14.95], [0.0, 3.22, 15.94], [2.79, 1.61, 16.8], [0.97, 4.58, 17.79], [-1.66, 3.38, 17.79], [0.69, 1.7, 17.79], [-0.0, 0.0, 18.8], [0.0, 3.22, 19.15], [1.82, 3.47, 20.16], [-1.13, 4.67, 20.16], [-0.69, 1.52, 20.16], [2.79, 1.61, 21.23], [5.57, 0.0, 21.85], [3.42, 3.14, 23.23], [1.14, 1.4, 23.23], [3.79, 0.29, 23.23], [-0.01, 3.22, 23.89], [2.78, 1.61, 24.45], [4.53, 1.79, 25.63], [1.75, 3.04, 25.63], [2.06, 0.0, 25.63], [5.57, 0.0, 24.7], [5.56, 0.01, 51.0], [1.84, 0.01, 50.71], [1.84, 0.01, 48.78], [5.56, 0.01, 47.76], [3.7, 3.23, 46.77], [3.7, 3.22, 44.86], [5.56, 0.0, 44.51], [3.7, 3.23, 42.68], [5.56, 0.0, 42.33], [5.56, 0.01, 40.42], [3.7, 3.23, 39.41], [1.84, 3.23, 38.41], [1.84, 3.22, 36.5], [3.7, 3.22, 36.15], [4.63, 1.62, 34.32], [3.7, 3.23, 33.97], [3.7, 3.23, 32.05], [1.84, 0.0, 31.08], [5.57, 0.0, 30.01], [5.57, 0.0, 28.07], [4.62, 1.65, 27.41], [2.77, 1.62, 51.0], [4.63, 1.62, 50.71], [4.63, 1.62, 48.78], [2.77, 1.62, 47.76], [3.7, 0.01, 46.77], [3.7, 0.0, 44.86], [2.77, 1.61, 44.51], [3.7, 0.01, 42.68], [2.77, 1.62, 42.33], [2.77, 1.62, 40.42], [3.7, 0.01, 39.41], [1.84, 0.01, 38.41], [1.84, 0.0, 36.5], [3.7, 0.0, 36.15], [1.84, 3.23, 34.32], [3.7, 0.0, 33.97], [3.72, 0.0, 32.05], [4.64, 1.61, 31.08], [2.78, 1.61, 30.06], [2.78, 1.61, 28.16], [1.82, 3.19, 27.41], [-0.02, 3.23, 51.0], [1.84, 3.23, 50.71], [1.84, 3.23, 48.78], [-0.02, 3.23, 47.76], [0.91, 1.62, 46.77], [0.91, 1.61, 44.86], [-0.02, 3.22, 44.51], [0.91, 1.62, 42.68], [-0.02, 3.23, 42.33], [-0.02, 3.23, 40.42], [0.91, 1.62, 39.41], [4.63, 1.62, 38.41], [4.63, 1.61, 36.5], [0.91, 1.61, 36.15], [1.84, 0.01, 34.32], [0.91, 1.62, 33.97], [0.91, 1.6, 32.05], [1.85, 3.23, 31.08], [-0.01, 3.22, 30.07], [-0.01, 3.22, 28.17], [-0.9, 4.83, 27.41]], "relaxed_positions_A": [[2.79, 4.83, 6.6], [3.81, 2.98, 7.33], [1.09, 1.81, 7.33], [3.47, 0.04, 7.33], [0.0, 3.22, 8.42], [2.79, 1.61, 8.59], [-1.0, 1.85, 9.7], [1.69, 3.04, 9.7], [-0.68, 4.78, 9.7], [2.79, 4.83, 10.72], [0.0, 3.22, 11.59], [0.97, 1.36, 12.58], [3.92, 0.16, 12.58], [3.48, 3.31, 12.58], [2.79, 1.61, 13.59], [0.0, 0.0, 13.94], [1.82, 0.25, 14.95], [4.45, 1.45, 14.95], [2.1, 3.13, 14.95], [0.0, 3.22, 15.94], [2.79, 1.61, 16.8], [0.97, 4.58, 17.79], [-1.66, 3.38, 17.79], [0.69, 1.7, 17.79], [0.0, 0.0, 18.8], [0.0, 3.22, 19.15], [1.82, 3.47, 20.16], [-1.13, 4.67, 20.16], [-0.69, 1.52, 20.16], [2.79, 1.61, 21.28], [5.57, 0.0, 21.88], [3.43, 3.14, 23.23], [1.13, 1.41, 23.23], [3.78, 0.28, 23.23], [-0.01, 3.22, 23.93], [2.78, 1.61, 24.46], [4.53, 1.79, 25.64], [1.75, 3.03, 25.64], [2.06, 0.01, 25.64], [5.57, 0.0, 24.72], [5.57, 0.01, 51.03], [1.85, 0.01, 50.74], [1.85, 0.01, 48.81], [5.57, 0.01, 47.78], [3.71, 3.23, 46.8], [3.71, 3.22, 44.89], [5.57, 0.0, 44.53], [3.71, 3.23, 42.71], [5.57, 0.0, 42.35], [5.57, 0.01, 40.44], [3.71, 3.23, 39.44], [1.85, 3.23, 38.44], [1.85, 3.22, 36.53], [3.71, 3.22, 36.18], [4.64, 1.61, 34.35], [3.71, 3.22, 34.0], [3.7, 3.23, 32.07], [1.85, 0.0, 31.09], [5.57, 0.0, 30.02], [5.57, 0.0, 28.07], [4.62, 1.65, 27.42], [2.78, 1.62, 51.03], [4.64, 1.62, 50.74], [4.64, 1.62, 48.81], [2.78, 1.62, 47.78], [3.71, 0.01, 46.8], [3.71, 0.0, 44.89], [2.78, 1.61, 44.53], [3.71, 0.0, 42.71], [2.78, 1.61, 42.35], [2.78, 1.62, 40.44], [3.71, 0.01, 39.44], [1.85, 0.01, 38.44], [1.85, 0.0, 36.53], [3.71, 0.0, 36.18], [1.85, 3.23, 34.35], [3.71, 0.0, 34.0], [3.72, 0.0, 32.07], [4.64, 1.61, 31.09], [2.78, 1.61, 30.08], [2.78, 1.61, 28.18], [1.82, 3.18, 27.42], [-0.01, 3.23, 51.03], [1.85, 3.23, 50.74], [1.85, 3.23, 48.81], [-0.01, 3.23, 47.78], [0.92, 1.62, 46.8], [0.92, 1.61, 44.89], [-0.01, 3.22, 44.53], [0.92, 1.61, 42.71], [-0.01, 3.22, 42.35], [-0.01, 3.23, 40.44], [0.92, 1.62, 39.44], [4.64, 1.62, 38.44], [4.64, 1.61, 36.53], [0.92, 1.61, 36.18], [1.85, 0.0, 34.35], [0.92, 1.61, 34.0], [0.92, 1.6, 32.07], [1.85, 3.23, 31.09], [-0.01, 3.22, 30.08], [-0.01, 3.22, 28.18], [-0.9, 4.83, 27.42]], "largest_force_eV_per_A": 0.02}, "notes_on_the_results": {"warnings": ["The slab of NaBiO₃ carries a field, by which its levels are put 0.23 eV lower at the interface than in its middle. The values are less sure for that.", "In r²SCAN's narrower gaps the two crystals' bands overlap, so charge that passes between them may make the offsets too small.", "The joined cell has rearranged, moving an atom of Na in NaBiO₃ by 1.6 Å, and another search could end elsewhere."]}, "run_times": ["structure search with the learned potential PET-MAD and D3 (103 atoms): 191 s on 16 vCPUs (AMD EPYC).", "r²SCAN+rVV10 potentials and edges of a bulk crystal in our DFT code, 2 runs (7 to 10 atoms): 5 to 9 s each on 16 vCPUs (AMD EPYC).", "HSE06 band edges of a bulk crystal in our DFT code, 2 runs (7 to 10 atoms): 9 to 17 s each on 16 vCPUs (AMD EPYC).", "r²SCAN+rVV10 relaxation of a slab in our DFT code, 3 runs (40 to 103 atoms): 48 to 435 s each on 16 vCPUs (AMD EPYC, Intel Xeon).", "r²SCAN+rVV10 single point of a slab in our DFT code, 3 runs (40 to 103 atoms): 27 to 96 s each on 16 vCPUs (AMD EPYC, Intel Xeon)."]}